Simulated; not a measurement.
{"material": "I-42d ZnSnAs₂(110) on Fm-3m KI(110)", "family": "junctions of semiconductors and insulators", "design": {"substrate": "KI", "film": "ZnSnAs2", "fit": 1}, "method": "One abrupt interface between two stoichiometric slabs in vacuum, at 0 K, with the film strained to the substrate. Indices are on the axes of each space group's standard setting. Each crystal was relaxed beforehand in r²SCAN+rVV10 in VASP. The learned potential PET-MAD ranked its faces and endings, and with D3 chose the arrangement, and but for magnetic metals and some other magnets set the film's thinning and inner displacements and each slab's far face, which DFT holds as they are. r²SCAN+rVV10 in our DFT code (PAW, 480 eV, dipole correction) relaxed up to 6 Å on each side of the interface, and the same atoms of each slab alone, for up to three pairs of endings. The values are those of the pair with the highest work of separation less the cost of its two cuts, which is the potential's less what the bare slabs gain in DFT. Band edges are those of the unstrained bulk crystals in HSE06, plus any spin–orbit shift from r²SCAN in VASP, lined up by the atoms' potentials in each slab's middle, and followed to the interface along any field there.", "check_against_measurements": {"summary": "The valence offsets were compared with published measurements on 103 pairs, whatever face was measured, and the conduction offsets on 40, many of them derived from measured gaps. They were 0.91 and 0.93 eV off (root mean square). Half of the valence offsets were within 0.38 eV, but 19 missed by over 1 eV, and the worst by 3.9 eV. Sorted afterwards, those with a face that is said to be made neutral by a partly filled plane, or with a warning of a field, did no better than predicting no change, and those with a gap of over 6 eV were about 1.2 eV off. The work and the dipole are unchecked. About a fifth of the library was added after this comparison: most of its magnets, ordered alloys and semimetals, every crystal of over 24 atoms, and those with Pr, Nd or a noble gas.", "properties": {"valence offset": {"bar": "missed, with a mean error in a change of 0.92 eV, against a bar of 0.35 and 1.76 for predicting no change", "least_change_taken_as_resolved": "0.95 eV"}, "conduction offset": {"bar": "missed, with a mean error in a change of 0.70 eV, against a bar of 0.35 and 1.42 for predicting no change", "least_change_taken_as_resolved": "0.95 eV"}}}, "known_limit": "Our DFT code often warns that a k-mesh, which is shifted off Γ, lacks the crystal's symmetry. For 107 bulk crystals with that warning, the HSE06 gaps were within 0.1 eV of VASP's. Its effect on the slabs is untested.", "warnings": ["Nothing tests how far the two crystals would react in time, or whether this interface could be grown. Other faces, endings or oxygen contents can give very different values."], "substrate": {"formula": "KI", "space_group": "Fm-3m", "lattice_lengths_A": [7.013, 7.013, 7.013], "face": "(110)", "cells_in_the_ending": 1, "outer_planes_before_relaxing": "KI, KI at 2.5 Å", "on_the_relaxed_bare_face": "each element's outermost atom lies at a depth of 0.0 Å for I and 0.1 Å for K", "hse06_gap_eV": 4.71, "r2scan_rvv10_gap_without_spin_orbit_coupling_eV": 4.57, "spin_orbit_coupling_included": true, "bare_ionisation_energy_eV": 5.95, "bare_electron_affinity_eV": 1.24}, "film": {"formula": "ZnSnAs2", "space_group": "I-42d", "lattice_lengths_A": [5.851, 5.851, 11.709], "face": "(110)", "cells_in_the_ending": 1, "outer_planes_before_relaxing": "ZnSnAs₂, ZnSnAs₂ at 2.2 Å", "on_the_relaxed_bare_face": "each element's outermost atom lies at a depth of 0.0 Å for As, 0.7 Å for Sn and 0.7 Å for Zn", "note": "The lattice lengths are the unstrained crystal's, and the bare levels the strained film's.", "hse06_gap_eV": 0.64, "r2scan_rvv10_gap_without_spin_orbit_coupling_eV": 0.35, "spin_orbit_coupling_included": true, "bare_ionisation_energy_eV": 5.19, "bare_electron_affinity_eV": 4.55}, "fit": "2 cells of ZnSnAs₂(110) on 3 of KI(110), with [1-10] along [1-1-2], in 104.3 Å² and 136 atoms; the film is strained by +3.8% and +3.7% in the plane and −2.0% along its normal", "values": {"valence_offset_eV": 2.09, "conduction_offset_eV": -1.98, "work_of_separation_J_per_m2": 0.28, "shortest_distance_across_A": 2.96, "interface_dipole_eV": 1.33, "alignment": "straddling (type I), with the lower conduction edge in ZnSnAs₂ and the higher valence edge in ZnSnAs₂"}, "standard_errors": {}, "definitions": {"valence_offset_eV": "The film's valence edge less the substrate's.", "conduction_offset_eV": "The film's conduction edge less the substrate's.", "work_of_separation_J_per_m2": "The energy to part the interface into two relaxed slabs, with the film still strained.", "shortest_distance_across_A": "The shortest distance between an atom of the substrate and one of the film.", "interface_dipole_eV": "How far joining raises the film's levels against the substrate's, from where a common vacuum level puts them."}, "search": ["the learned potential PET-MAD, with D3's dispersion, relaxed 32 placings, and has a work of separation of 0.28 J/m² for this one", "KI ends, before relaxing and in one cell of its face, in KI, KI at 2.5 Å", "ZnSnAs₂ ends, before relaxing and in one cell of its face, in ZnSnAs₂, ZnSnAs₂ at 2.2 Å"], "other_endings": [], "bonding": "shortest distance across 2.96 Å (Sn–I, the film's atom first); contacts within 1.17 times their covalent radii and 0.7 Å of both atoms' shortest: Sn–I 1.9 per nm² at 2.96–3.09 Å, As–K 3.8 per nm² at 3.16–3.58 Å, Zn–K 1.0 per nm² at 3.57 Å", "structure": {"cell_A": [[4.959, 7.013, 0.0], [-9.918, 7.013, 0.0], [0.0, 0.0, 53.76]], "symbols": "K I K I K I K I K I K I K I K I K I K I K I K I K I K I K I K I K I K I K I K I K I K I K I K I As Zn Sn As As Zn Sn As As Zn Sn As As Zn Sn As As Zn Sn As As Zn Sn As As Zn Sn As As Zn Sn As As Zn Sn As As Zn Sn As As Zn Sn As As Zn Sn As As Zn Sn As As Zn Sn As As Zn Sn As As Zn Sn As As Zn Sn As As Zn Sn As As Zn Sn As As Zn Sn As As Zn Sn As As Zn Sn As", "substrate_atoms": 48, "positions_from_the_learned_potential_A": [[-2.48, 10.52, 6.64], [-2.48, 7.01, 6.52], [-4.96, 7.01, 8.94], [-4.96, 10.52, 8.99], [-2.48, 10.52, 11.46], [-2.48, 7.01, 11.46], [-4.96, 7.01, 13.94], [-4.96, 10.52, 13.94], [-2.48, 10.52, 16.42], [-2.48, 7.01, 16.42], [-4.96, 7.01, 18.9], [-4.96, 10.52, 18.9], [-2.56, 10.57, 21.66], [-2.4, 7.11, 21.45], [-4.99, 7.29, 23.66], [-5.55, 10.78, 24.03], [-7.44, 10.52, 6.64], [-7.43, 7.01, 6.52], [-9.91, 7.01, 8.94], [-0.0, 3.51, 8.99], [-7.44, 10.52, 11.46], [-7.44, 7.01, 11.46], [-9.92, 7.01, 13.94], [0.0, 3.51, 13.94], [-7.44, 10.52, 16.42], [-7.44, 7.01, 16.42], [-9.92, 7.01, 18.9], [0.0, 3.51, 18.9], [-7.42, 10.45, 21.18], [-7.44, 6.92, 21.37], [4.52, 7.17, 24.53], [0.05, 3.13, 23.26], [-2.48, 3.5, 6.64], [2.48, 7.01, 6.52], [0.0, 7.01, 8.94], [-4.96, 3.51, 8.99], [-2.48, 3.51, 11.46], [2.48, 7.01, 11.46], [0.0, 7.01, 13.94], [-4.96, 3.51, 13.94], [-2.48, 3.51, 16.42], [2.48, 7.01, 16.42], [0.0, 7.01, 18.9], [-4.96, 3.51, 18.9], [-2.54, 3.47, 21.33], [2.47, 6.97, 21.39], [0.19, 6.42, 23.89], [-4.28, 3.96, 24.44], [-3.09, 11.24, 47.2], [-5.31, 10.15, 46.57], [-7.68, 6.76, 46.57], [-5.45, 7.8, 47.24], [3.12, 4.44, 45.12], [-4.41, 6.98, 45.14], [-1.83, 10.42, 45.04], [-2.0, 7.75, 44.93], [-5.65, 7.76, 43.11], [-8.06, 6.94, 42.99], [-5.56, 10.45, 43.0], [-3.06, 11.42, 42.9], [-1.83, 7.92, 41.07], [0.61, 3.44, 40.98], [-4.33, 6.93, 40.98], [-6.9, 11.27, 40.89], [-3.18, 11.27, 39.04], [-5.59, 10.45, 38.95], [-8.05, 6.93, 38.95], [-5.55, 7.92, 38.86], [-6.79, 11.42, 37.02], [-4.35, 6.95, 36.93], [0.63, 3.43, 36.93], [-1.94, 7.76, 36.84], [-5.66, 7.76, 34.99], [-8.06, 6.95, 34.9], [-5.57, 10.44, 34.9], [-3.07, 11.42, 34.81], [-1.83, 7.92, 32.96], [-1.87, 10.45, 32.87], [-4.33, 6.93, 32.87], [-6.9, 11.27, 32.78], [-3.2, 11.27, 30.97], [-5.6, 10.46, 30.83], [-8.06, 6.93, 30.84], [-5.56, 7.91, 30.75], [3.12, 4.42, 28.85], [3.02, 6.95, 28.71], [0.62, 3.44, 28.82], [-2.0, 7.8, 28.79], [-5.5, 7.62, 26.75], [-7.68, 6.73, 27.36], [-5.29, 10.19, 27.07], [-2.93, 11.34, 26.66], [-0.61, 4.23, 47.2], [-2.83, 3.14, 46.57], [-0.24, 6.76, 46.57], [1.99, 7.8, 47.24], [-4.32, 4.44, 45.12], [3.03, 6.98, 45.14], [0.65, 3.41, 45.04], [0.48, 0.74, 44.93], [1.78, 7.76, 43.11], [-0.62, 6.94, 42.99], [-3.08, 3.43, 43.0], [-0.58, 4.41, 42.9], [-9.27, 7.92, 41.07], [-1.87, 10.45, 40.98], [3.11, 6.93, 40.98], [-4.42, 4.26, 40.89], [-0.7, 4.26, 39.04], [-3.11, 3.44, 38.95], [-0.61, 6.93, 38.95], [1.89, 7.92, 38.86], [-4.31, 4.41, 37.02], [3.09, 6.95, 36.93], [-1.85, 10.44, 36.93], [-9.38, 7.76, 36.84], [1.78, 7.76, 34.99], [-0.63, 6.95, 34.9], [-3.09, 3.43, 34.9], [-0.59, 4.41, 34.81], [-9.27, 7.92, 32.96], [0.61, 3.44, 32.87], [3.11, 6.93, 32.87], [-4.42, 4.26, 32.78], [-0.7, 4.24, 30.97], [-3.09, 3.41, 30.87], [-0.6, 6.92, 30.87], [1.9, 7.89, 30.73], [-4.3, 4.41, 28.95], [-4.38, 6.93, 28.81], [-1.82, 10.47, 28.86], [0.48, 0.75, 28.7], [1.86, 7.67, 26.66], [-0.3, 6.8, 27.41], [-2.95, 3.25, 27.0], [-0.55, 4.41, 26.7]], "relaxed_positions_A": [[-2.48, 10.52, 6.64], [-2.48, 7.01, 6.52], [-4.96, 7.01, 8.94], [-4.96, 10.52, 8.99], [-2.48, 10.52, 11.46], [-2.48, 7.01, 11.46], [-4.96, 7.01, 13.94], [-4.96, 10.52, 13.94], [-2.48, 10.52, 16.42], [-2.48, 7.01, 16.42], [-4.96, 7.01, 18.9], [-4.96, 10.52, 18.9], [-2.56, 10.57, 21.6], [-2.39, 7.11, 21.45], [-4.98, 7.28, 23.66], [-5.59, 10.78, 24.07], [-7.44, 10.52, 6.64], [-7.43, 7.01, 6.52], [-9.91, 7.01, 8.94], [-0.0, 3.51, 8.99], [-7.44, 10.52, 11.46], [-7.44, 7.01, 11.46], [-9.92, 7.01, 13.94], [0.0, 3.51, 13.94], [-7.44, 10.52, 16.42], [-7.44, 7.01, 16.42], [-9.92, 7.01, 18.9], [0.0, 3.51, 18.9], [-7.43, 10.48, 21.18], [-7.45, 6.93, 21.39], [4.55, 7.17, 24.49], [0.05, 3.18, 23.28], [-2.48, 3.5, 6.64], [2.48, 7.01, 6.52], [0.0, 7.01, 8.94], [-4.96, 3.51, 8.99], [-2.48, 3.51, 11.46], [2.48, 7.01, 11.46], [0.0, 7.01, 13.94], [-4.96, 3.51, 13.94], [-2.48, 3.51, 16.42], [2.48, 7.01, 16.42], [0.0, 7.01, 18.9], [-4.96, 3.51, 18.9], [-2.55, 3.48, 21.33], [2.48, 6.98, 21.39], [0.17, 6.49, 23.88], [-4.3, 3.94, 24.47], [-3.09, 11.23, 47.21], [-5.31, 10.14, 46.58], [-7.68, 6.75, 46.58], [-5.45, 7.79, 47.25], [3.12, 4.43, 45.13], [-4.41, 6.97, 45.15], [-1.83, 10.41, 45.05], [-2.0, 7.75, 44.94], [-5.65, 7.75, 43.12], [-8.06, 6.93, 43.0], [-5.56, 10.44, 43.02], [-3.06, 11.41, 42.91], [-1.83, 7.91, 41.08], [0.61, 3.43, 40.99], [-4.33, 6.92, 40.99], [-6.9, 11.26, 40.9], [-3.18, 11.26, 39.05], [-5.59, 10.44, 38.97], [-8.05, 6.92, 38.96], [-5.55, 7.91, 38.88], [-6.79, 11.42, 37.03], [-4.35, 6.94, 36.94], [0.63, 3.42, 36.94], [-1.94, 7.75, 36.85], [-5.66, 7.75, 35.0], [-8.07, 6.94, 34.91], [-5.57, 10.43, 34.91], [-3.07, 11.42, 34.82], [-1.83, 7.91, 32.97], [-1.87, 10.44, 32.89], [-4.33, 6.92, 32.89], [-6.9, 11.26, 32.8], [-3.19, 11.26, 30.97], [-5.59, 10.45, 30.84], [-8.06, 6.92, 30.86], [-5.56, 7.9, 30.77], [3.12, 4.43, 28.86], [3.02, 6.95, 28.72], [0.63, 3.43, 28.82], [-1.98, 7.78, 28.78], [-5.5, 7.63, 26.76], [-7.66, 6.73, 27.38], [-5.29, 10.19, 27.08], [-2.93, 11.34, 26.67], [-0.61, 4.22, 47.21], [-2.83, 3.13, 46.58], [-0.24, 6.75, 46.58], [1.99, 7.79, 47.25], [-4.32, 4.43, 45.13], [3.03, 6.97, 45.15], [0.64, 3.4, 45.05], [0.48, 0.73, 44.94], [1.78, 7.75, 43.12], [-0.62, 6.93, 43.0], [-3.08, 3.42, 43.02], [-0.58, 4.4, 42.91], [-9.27, 7.91, 41.08], [-1.87, 10.44, 40.99], [3.11, 6.92, 40.99], [-4.42, 4.25, 40.9], [-0.71, 4.25, 39.05], [-3.11, 3.43, 38.97], [-0.61, 6.92, 38.96], [1.89, 7.91, 38.88], [-4.31, 4.4, 37.03], [3.09, 6.94, 36.94], [-1.85, 10.43, 36.94], [-9.38, 7.75, 36.85], [1.77, 7.75, 35.0], [-0.63, 6.94, 34.91], [-3.09, 3.42, 34.91], [-0.59, 4.4, 34.82], [-9.27, 7.91, 32.97], [0.61, 3.43, 32.89], [3.11, 6.92, 32.89], [-4.42, 4.25, 32.8], [-0.69, 4.23, 30.97], [-3.08, 3.41, 30.88], [-0.6, 6.91, 30.88], [1.9, 7.89, 30.75], [-4.3, 4.41, 28.95], [-4.38, 6.92, 28.81], [-1.81, 10.45, 28.86], [0.49, 0.74, 28.71], [1.89, 7.66, 26.65], [-0.26, 6.78, 27.42], [-2.95, 3.25, 27.01], [-0.55, 4.39, 26.7]], "largest_force_eV_per_A": 0.025}, "run_times": ["structure search with the learned potential PET-MAD and D3 (136 atoms): 257 s on 16 vCPUs (AMD EPYC).", "r²SCAN+rVV10 potentials and edges of a bulk crystal in our DFT code, 2 runs (2 to 8 atoms): 4 to 6 s each on 16 vCPUs (AMD EPYC).", "HSE06 band edges of a bulk crystal in our DFT code, 2 runs (2 to 8 atoms): 7 to 9 s each on 16 vCPUs (AMD EPYC).", "r²SCAN+rVV10 relaxation of a slab in our DFT code, 3 runs (48 to 136 atoms): 21 to 260 s each on 16 vCPUs (AMD EPYC, Intel Xeon).", "r²SCAN+rVV10 single point of a slab in our DFT code, 3 runs (48 to 136 atoms): 27 to 315 s each on 16 vCPUs (AMD EPYC, Intel Xeon)."]}